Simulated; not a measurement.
{"film": "amorphous In–Zn oxide (In:Zn = 1:2)", "defect": "one F in place of an O", "series": "F atoms in place of O in amorphous In–Zn oxide (In:Zn = 1:2), from site to site", "method": "Plane-wave PAW DFT in our DFT code, at the one k-point (¼, ¼, ¼) and at the film's own fixed lattice. r²SCAN found the structures, with the middle of a smooth cutoff at 330 eV in the searches and then at 540 eV. HSE06, DD-PBE0 and HISS are single points at those structures, at 510 eV. DD-PBE0 has 1/ε∞ = 0.249 of exact exchange, by the film's calculated ε∞, and HISS is a double range-separated hybrid. An even number of electrons was relaxed without spin, and then tested for a lower magnetic state in r²SCAN, but not in the hybrids. \"HSE06, relaxed\" is no single point, but has each structure converged again in HSE06. At each charge DFT relaxed starting structures about the site. Where a first round of those gave a form of the wanted sort, with an even number of electrons, a learned potential proposed more. The lowest form of that sort was taken, which needn't be the lowest in the cell. Where hops were searched, it then settled, step by step, into any lower minimum that it reaches with its charge kept, either over less than 0.2 eV or, if that minimum is no hop away, by a way no higher than its lowest hop. The film wasn't annealed about it. At +1 it's the ion F⁻ at the chosen O's site, or within 2.5 Å of it. At −1, r²SCAN searched for a form that traps two further electrons on metals, of which one lies within 4.2 Å of that site or of the ion. Where there is none, or the level (+1/−1) lies over the conduction edge, it's a shallow donor as far as this search shows, and any such trap is at most metastable. Its starts had the ion at or beside its site, so that form and level are for an ion that has had no time to diffuse away. Parting into a neutral vacancy and a distant ion is often lower, and is estimated apart, where both were calculated. That adds the vacancy's formation energy to that of the added ion that is its cell's lowest in r²SCAN, with no interaction or barrier. Charge 0 wasn't searched, since all three traps of one electron that we tested gave it to the band in a larger cell. A hop moves the defect by over 1.5 Å, or changes which anions are bonded to each other. It keeps its charge all the way, and in r²SCAN has a barrier back of at least 0.15 eV. Ways on which the charge leaves for a band weren't aimed at, and don't count. A move of under 2.5 Å counts only if the ion both loses a metal and gains one. Changing places with an O was hardly searched. A hop may only cross the void that it's in, and leaving that can take several times as much, so the lowest doesn't show how mobile it is. Its hops were aimed at places between the film's atoms. Most leave its own site vacant, though an O may move in. Those by way of a second vacancy, which may be far lower, weren't searched. A hop's barrier is r²SCAN's highest saddle over the start, with no zero-point energy or correction for images. Where it has several, those within 0.1 eV of that one were tested too, and some lower ones, as where its prefactor is large. Its rate adds the waiting time over any of them that lengthens the wait by a quarter or more in some method. An untested one may still be the slowest. A rate is along that one way, and counts no time in any minimum but the start. A hop's end may fall further. A single hop may be undone, so these aren't the activation energies of diffusion. Climbing-image nudged elastic bands (NEBs) ran towards the likeliest neighbouring minima. A saddle was sought at each hump, and any that converged was relaxed down both sides, until saddles, or NEBs with no hump, joined the two ends, or a few rounds had run. The lowest hops found are given, with each sort of end in turn. Rates are from harmonic transition-state theory with quantum modes and no thermal expansion, times Skodje and Truhlar's tunnelling factor for a parabolic barrier. A prefactor is one saddle's rate divided by exp(−barrier/kT), so it includes the zero-point energy, which the barrier leaves out. Every method's rate has r²SCAN's prefactor, in which any other mode within 15 cm⁻¹ of zero counts as 15. The modes are the whole cell's, at the lower cutoff. Structures and charges are r²SCAN's. A way that was still unjoined after a few rounds of NEBs was dropped, unless those put it under every joined hop, in which case more were run. In, Ga and Zn count as bonded to O, F or N within 2.65, 2.35 and 2.5 Å, and to Cl within 0.35 more. Two anions are bonded within 2.1 Å, or 2.3 with Cl. A metal's count of O leaves out an added O₂. Its bond to O is broken or made if it passes that length by 0.15 Å on both sides.", "film's_making": "The film is modelled by 7 cubic, periodic and stoichiometric cells of 156 atoms, with no surface and no hydrogen of their own. A learned potential cooled each from a melt, at 10 K/ps from 1,900 to 700 K, at no pressure. 1 more of this film's cells was dropped for beginning to crystallise. r²SCAN relaxed the cells to zero pressure, though a cube keeps a shear stress of about 1 GPa, and aged them: it put a vacancy (neutral, and +2) or a proton at each O, or a hydride beside each metal atom, relaxed, undid that and relaxed again, and kept any form that was over 0.04 eV lower with no O–O or metal–metal bond. A wider search can still find lower ones. A sputtered or ALD film isn't made so, and its structure may differ.", "known_errors": "At 14 sites of seven such defects in two compositions, r²SCAN's search was repeated with about twice the starts and paths. Two, of F and Cl in an O's place, found lower starts and hadn't ended. Of the others' 14 lowest barriers, eight stayed within 0.05 eV, and six fell, by 3 to 23%, so a lower hop is often missed. Converged again in cells four times as large, in r²SCAN at the lower cutoff, 13 barriers moved by 0.06 eV (root mean square; 4% of their mean), and one of them by about 20%. Another, which moves 26 atoms, didn't converge there. At the same structures, 94 r²SCAN barriers, none of them O₂'s, differed in VASP by 0.05 eV (root mean square; 4% of their mean), and the oxide ion's by 9%. Against the RPA at the same structures, 131 barriers of F, Cl, N₂ and the oxide ion differed by 8% in r²SCAN, 4% in HSE06, 5% in DD-PBE0 and 14% in HISS (root mean squares, over their mean of 1.3 eV). These defects' prefactors weren't tested, and nor was the harmonic approximation.", "lab_check": "We know of no measured barrier or rate that is surely this defect's, so these values are unchecked.", "cell": {"atoms": "In24 Zn48 O84", "side_Å": 12.48, "film's_density_g/cm³": 6.17}, "site": "cell 5, site 111 (InZn3), an O that was chosen at random, apart from its cell's others", "charges": [{"charge": "+1", "start": {"it_is": "a fluoride ion", "its_anions": [{"atom": "F", "its_metals_(and_how_many_O_each_has)": "Zn at 1.96 Å (4 O), Zn at 2.07 Å (3 O), In at 2.44 Å (5 O)", "Bader_charge_e": -0.79}]}, "search": "18 relaxations at neighbouring places, 23 NEBs and 15 saddles, some of which may be the same", "hops": [{"hop": "F moves to another place", "its_move_Å": 3.34, "its_metals": {"kept": "In", "lost": "Zn2", "gained": "InZn"}, "from_its_site_at_the_start_and_the_end_Å": [0.8, 3.1], "an_O_ends_within_1_Å_of_where_it_was": false, "saddles_on_the_way": 2, "film's_change": {"furthest_move": "F by 3.34 Å", "move_over_0.5_Å": "1 F, 4 O and 3 Zn", "bonds_broken": "1 In–O and 5 Zn–O", "bonds_made": "1 In–O and 5 Zn–O"}, "saddle": {"its_unstable_mode_moves_most": "F", "its_anions": [{"atom": "F", "its_metals_(and_how_many_O_each_has)": "Zn at 1.93 Å (4 O), In at 2.03 Å (5 O), Zn at 2.44 Å (4 O)", "Bader_charge_e": -0.78}], "atoms_within_3.5_Å_of_the_moving_F_xyz": "F 0.00 0.00 0.00; Zn 0.82 -1.29 1.17; In 0.10 0.73 -1.89; Zn -2.38 -0.25 0.48; O -1.05 -1.21 1.89; O -2.16 0.34 -1.39; O 1.65 2.07 -0.59; O 2.68 -0.45 0.31; O 1.19 0.29 2.59; In -0.91 0.68 2.88; In 2.44 1.41 1.30; O -2.40 1.50 1.51; O -0.40 -1.08 -3.07; O 1.97 0.22 -2.71", "imaginary_wavenumber_cm⁻¹": 86}, "end": {"it_is": "a fluoride ion", "its_anions": [{"atom": "F", "its_metals_(and_how_many_O_each_has)": "Zn at 1.99 Å (3 O), In at 2.24 Å (4 O), In at 2.58 Å (5 O)", "Bader_charge_e": -0.8}]}, "end_over_the_start_eV": {"r²SCAN": 1.04, "HSE06": 0.97, "DD-PBE0": 0.97, "HISS": 0.84}, "barrier_eV": {"r²SCAN": 1.97, "HSE06": 2.01, "DD-PBE0": 2.01, "HISS": 2.14, "HSE06, relaxed": 2.02}, "barrier's_range_across_methods": {"eV": 0.17, "percent_of_their_mean": 8}, "zero-point_change_eV": -0.03, "rates": {"100 °C": {"prefactor_THz": 18.0, "log10_of_the_rate_per_second": {"r²SCAN": -13.3, "HSE06": -13.9, "DD-PBE0": -13.9, "HISS": -15.6, "HSE06, relaxed": -14.0}, "range_in_decades": 2.3}, "250 °C": {"prefactor_THz": 17.0, "log10_of_the_rate_per_second": {"r²SCAN": -5.7, "HSE06": -6.1, "DD-PBE0": -6.1, "HISS": -7.4, "HSE06, relaxed": -6.2}, "range_in_decades": 1.7}, "400 °C": {"prefactor_THz": 17.0, "log10_of_the_rate_per_second": {"r²SCAN": -1.5, "HSE06": -1.8, "DD-PBE0": -1.8, "HISS": -2.8, "HSE06, relaxed": -1.9}, "range_in_decades": 1.3}}, "notes": ["At the end, relaxing in HSE06 led to another structure, with a move of 0.7 Å, so that has no value."]}], "barriers_of_the_other_hops_that_were_found,_in_r²SCAN_at_the_lower_cutoff_eV": [2.31, 2.38, 2.54, 2.65]}], "note_on_the_runs": "A run of rough relaxations has up to four, with the time of all and the steps of the longest.", "run_times": ["rough r²SCAN relaxations of a search, in our DFT code, 5 runs (156 atoms): 409 to 689 s each on 4 vCPUs (AMD EPYC, AMD EPYC 9755).", "rough r²SCAN bands, with their saddles and descents, in our DFT code, 23 runs (156 atoms): 116 to 5,610 s each on 4 vCPUs (AMD EPYC, AMD EPYC 9755, Intel Xeon).", "r²SCAN saddle search and single point, in our DFT code (156 atoms): 204 s on 8 vCPUs (AMD EPYC).", "single points in HSE06, DD-PBE0, HISS, with the search for lower states, in our DFT code, 2 runs (156 atoms): 37 to 41 s each on one H100.", "HSE06 saddle search and single point, in our DFT code (156 atoms): 28 s on one H100.", "r²SCAN relaxation and single point, in our DFT code (156 atoms): 525 s on 8 vCPUs (Intel Xeon).", "HSE06 relaxation and single point, in our DFT code (156 atoms): 22 s on one H100.", "the whole cell's rough r²SCAN force constants, by finite differences, in our DFT code, 2 runs (156 atoms): 154 to 168 s each on one H100."]}